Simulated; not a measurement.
{"formula": "La2Ni3As", "space_group": "Fmmm", "property": "plasma frequency and Fermi velocity", "method": {"name": "r²SCAN", "program": "The DFT code and BoltzTraP2 26.3.1", "known_error": "In our tests on 28 metals, its plasma frequencies missed the measured ones by 13% in the median and were mostly too high, most of all in the magnets Fe and FeSn, at 1.7 and 2.6 times the measured."}, "notes": ["BoltzTraP2 interpolated the bands from 432 irreducible k-points. The sums over the Fermi surface are at 300 K, without spin–orbit coupling. The plasma frequency is Drude's, unscreened. All electrons are taken to have one mean free path λ, which isn't calculated. Correlations that make electrons heavier are left out."], "structure": {"cell": {"a": 8.198, "b": 8.239, "c": 14.211}, "sites": [["La", "8f", 0.25, 0.25, 0.25], ["La", "8g", 0.2398, 0, 0], ["Ni", "8i", 0, 0, 0.1659], ["Ni", "16m", 0, 0.2508, 0.4172], ["As", "8i", 0, 0, 0.3335]], "relaxed_in": "r²SCAN", "starting_structure": "a guess, made by putting other elements into a known structure and scaling its cell"}, "values": {"plasma_frequency_eV": 2.23, "rms_fermi_velocity_1e5_m_per_s": 2.85, "resistivity_times_mean_free_path_1e-16_ohm_m2": 30.7, "lowest_plasma_frequency_eV": 1.98, "highest_plasma_frequency_eV": 2.35, "resistivity_times_mean_free_path_along_best_axis_1e-16_ohm_m2": 24.9, "resistivity_times_mean_free_path_along_worst_axis_1e-16_ohm_m2": 38.4}, "ground_state": {"method": "r²SCAN", "program": "dft", "energy_above_hull_meV_per_atom": 145, "magnetic_order": "none"}, "notes_on_the_results": {"notes": ["The plasma frequency is 2.35 eV along b, 2.35 along a and 1.98 along c, with a root mean square of 2.23. On their own k-mesh, these sums have 0.47 states per eV and atom at the Fermi level.", "The resistivity times λ is 24.9 × 10⁻¹⁶ Ω m² along b, 31.8 along a and 38.4 along c, with a harmonic mean of 30.7."]}, "run_times": {"this_property": ["r²SCAN single point with band energies, 5 runs (12 atoms, 180 k-points): from 22 s (bands at 320 k-points) to 2.1 min (bands at 432 k-points) on 16 vCPUs, summing to 4.3 min.", "BoltzTraP2, band interpolation and Boltzmann transport, 3 runs (12 atoms): from 3 s (8 bands, 152 irreducible k-points) to 4 s (7 bands, 432 irreducible k-points) on 4 vCPUs (AMD EPYC), summing to 11 s.", "Together these used 70 vCPU-minutes."]}}